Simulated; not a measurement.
{"material": "C2/m Ta₂Te₃(20-1) on Fm-3m YN(100)", "family": "metals on semiconductors and insulators", "design": {"substrate": "YN", "film": "Ta2Te3", "fit": 1}, "method": "One abrupt interface between two stoichiometric slabs in vacuum, at 0 K, with the film strained to the substrate. Indices are on the axes of each space group's standard setting. Each crystal was relaxed beforehand in r²SCAN+rVV10 in VASP. The learned potential PET-MAD ranked its faces and endings, and with D3 chose the arrangement, and but for magnetic metals and some other magnets set the film's thinning and inner displacements and each slab's far face, which DFT holds as they are. r²SCAN+rVV10 in our DFT code (PAW, 480 eV, dipole correction) relaxed up to 6 Å on each side of the interface, and the same atoms of each slab alone, for up to three pairs of endings. The values are those of the pair with the highest work of separation less the cost of its two cuts, which is the potential's less what the bare slabs gain in DFT. Band edges are those of the unstrained bulk crystals in HSE06, plus any spin–orbit shift from r²SCAN in VASP, lined up by the atoms' potentials in each slab's middle, and followed to the interface along any field there.", "check_against_measurements": {"summary": "The barriers were compared with published measurements on 249 pairs, whatever face was measured and with a pair's two barriers related by its measured gap, and were 0.45 eV off for electrons and 0.53 for holes (root mean square), with the largest misses on wide gaps. Their differences between two substrates under one metal beat predicting none, though for electrons only narrowly without the gaps of over 5 eV, but those between two metals on one substrate didn't: they were 0.44 eV off against 0.38, though 70% of those measured at 0.2 eV or more had the right sign. The works were compared with those of 62 pairs, mostly from liquid drops on ceramics or glass and then raised by 28% (the median by which the solid metals' calculated surface energies exceed their liquids' measured surface tensions), and were 0.76 J/m² too high on average, most of all on nitrides, SiC and diamond, and their differences were worse than predicting none (1.04 against 0.54 J/m²). The dipole is unchecked. Where two metals' barriers were calculated to differ by 0.65 eV or more, the measured difference was typically a third of that, so a ranking of metals is the calculation's, and may not hold in real contacts. The 25 electron barriers that were calculated at 0.6 eV or less, with 1.5 eV or more for holes, were 0.5 eV too low on average. About a fifth of the library was added after this comparison: most of its magnets, ordered alloys and semimetals, every crystal of over 24 atoms, and those with Pr, Nd or a noble gas. Eleven electron barriers with those metals, seven of them Cr's, were then 0.77 eV off, or 0.43 without Cr on BN, which was 2.2 eV too low. Three more were stopped unfinished.", "properties": {"electron barrier": {"bar": "missed, with an error in a change of substrate of 0.63 eV, against a bar of 0.40 and 1.31 for predicting no change", "least_change_taken_as_resolved": "0.65 eV"}, "hole barrier": {"bar": "missed, with an error in a change of substrate of 0.80 eV, against a bar of 0.40 and 1.71 for predicting no change", "least_change_taken_as_resolved": "0.8 eV"}}, "failed": {"a barrier's change between two metals on one substrate": "an error of 0.44 eV, against a bar of 0.40 and 0.38 for predicting no change", "work of separation": "an error in a change of 1.04 J/m², against a bar of 0.45 and 0.54 for predicting no change"}}, "known_limit": "Against measurements of liquid metals on crystals with a gap, this method's works of separation did worse than predicting no change. They are those of ideal, clean faces, and can be many times the measured ones, above all on diamond, SiC and nitrides. Our DFT code often warns that a k-mesh, which is shifted off Γ, lacks the crystal's symmetry. For 107 bulk crystals with that warning, the HSE06 gaps were within 0.1 eV of VASP's. Its effect on the slabs is untested.", "warnings": ["Nothing tests how far the two crystals would react in time, or whether this interface could be grown. Other faces, endings or oxygen contents can give very different values."], "caution": "Some of these results are doubtful; see the notes after them.", "substrate": {"formula": "YN", "space_group": "Fm-3m", "lattice_lengths_A": [4.887, 4.887, 4.887], "face": "(100)", "cells_in_the_ending": 1, "outer_planes_before_relaxing": "YN, YN at 2.4 Å", "on_the_relaxed_bare_face": "each element's outermost atom lies at a depth of 0.0 Å for Y and 0.0 Å for N", "hse06_gap_eV": 1.06, "r2scan_rvv10_gap_without_spin_orbit_coupling_eV": 0.55, "spin_orbit_coupling_included": true, "bare_ionisation_energy_eV": 3.98, "bare_electron_affinity_eV": 2.92}, "film": {"formula": "Ta2Te3", "space_group": "C2/m", "lattice_lengths_A": [14.65, 3.519, 12.299], "face": "(20-1)", "cells_in_the_ending": 1, "outer_planes_before_relaxing": "Te, Te₂ at 0.8 Å, Ta at 1.9 Å, Ta at 2.3 Å", "on_the_relaxed_bare_face": "each element's outermost atom lies at a depth of 0.0 Å for Te and 2.0 Å for Ta", "note": "The lattice lengths are the unstrained crystal's, and the bare levels the strained film's.", "bare_work_function_eV": 4.78}, "fit": "2 cells of Ta₂Te₃(20-1) on 6 of YN(100), with [010] along [011], in 71.6 Å² and 160 atoms; the film is strained by +0.9% and −1.8% in the plane and +0.6% along its normal", "values": {"electron_barrier_eV": 0.67, "hole_barrier_eV": 0.39, "work_of_separation_J_per_m2": 0.55, "shortest_distance_across_A": 3.16, "interface_dipole_eV": 1.19}, "standard_errors": {"electron_barrier_eV": 0.2, "hole_barrier_eV": 0.2, "interface_dipole_eV": 0.2}, "definitions": {"electron_barrier_eV": "The substrate's conduction edge less the Fermi level.", "hole_barrier_eV": "The Fermi level less the substrate's valence edge.", "work_of_separation_J_per_m2": "The energy to part the interface into two relaxed slabs, with the film still strained.", "shortest_distance_across_A": "The shortest distance between an atom of the substrate and one of the film.", "interface_dipole_eV": "How far joining raises the film's levels against the substrate's, from where a common vacuum level puts them.", "standard_errors": "Rough allowances for tied endings, a field in a slab, charge in r²SCAN's bands or a semimetal's gap on the k-mesh. They aren't statistical, and leave out the method's own error."}, "search": ["the learned potential PET-MAD, with D3's dispersion, relaxed 32 placings, and has a work of separation of 0.91 J/m² for this one", "YN ends, before relaxing and in one cell of its face, in YN, YN at 2.4 Å", "Ta₂Te₃ ends, before relaxing and in one cell of its face, in Te, Te₂ at 0.8 Å, Ta at 1.9 Å, Ta at 2.3 Å"], "other_endings": [], "bonding": "shortest distance across 3.16 Å (Te–Y, the film's atom first); contacts within 1.17 times their covalent radii and 0.7 Å of both atoms' shortest: Te–Y 8.4 per nm² at 3.16–3.73 Å", "structure": {"cell_A": [[3.455, 0.0, 0.0], [0.0, 20.732, 0.0], [0.0, 0.0, 50.4]], "symbols": "Y N Y N Y N Y N Y N Y N Y N Y N Y N Y N Y N Y N Y N Y N Y N Y N Y N Y N Y N Y N Y N Y N Y N Y N Y N Y N Y N Y N Y N Y N Y N Y N Y N Y N Y N Y N Y N Y N Y N Y N Y N Y N Y N Y N Y N Y N Y N Y N Y N Y N Y N Y N Y N Y N Y N Y N Y N Y N Y N Y N Te Te Te Ta Ta Ta Ta Te Te Te Te Te Te Ta Ta Ta Ta Te Te Te Te Te Te Ta Ta Ta Ta Te Te Te Te Te Te Ta Ta Ta Ta Te Te Te", "substrate_atoms": 120, "positions_from_the_learned_potential_A": [[1.73, 1.73, 6.71], [3.45, 3.45, 6.74], [0.0, 0.0, 9.09], [1.72, 1.73, 9.07], [1.73, 1.73, 11.54], [3.46, -0.0, 11.54], [3.46, 3.46, 13.98], [1.73, 1.73, 13.98], [1.73, 1.73, 16.43], [-0.0, 3.46, 16.43], [0.0, 0.0, 18.87], [1.73, 1.73, 18.87], [1.73, 1.73, 21.31], [3.46, -0.0, 21.31], [0.0, 0.0, 23.76], [1.73, 1.73, 23.76], [1.73, 1.72, 26.25], [3.45, 3.45, 26.22], [0.01, 20.73, 28.7], [1.72, 1.73, 28.56], [1.73, 5.18, 6.71], [3.45, 6.91, 6.74], [0.0, 3.46, 9.09], [1.72, 5.18, 9.07], [1.73, 5.18, 11.54], [3.46, 3.46, 11.54], [3.46, 6.91, 13.98], [1.73, 5.18, 13.98], [1.73, 5.18, 16.43], [3.46, 6.91, 16.43], [-0.0, 3.46, 18.87], [1.73, 5.18, 18.87], [1.73, 5.18, 21.31], [3.46, 3.46, 21.31], [-0.0, 3.46, 23.76], [1.73, 5.18, 23.76], [1.72, 5.17, 26.22], [3.45, 6.91, 26.2], [3.45, 3.46, 28.68], [1.73, 5.17, 28.51], [1.73, 8.64, 6.71], [3.45, 10.36, 6.74], [0.0, 6.91, 9.09], [1.72, 8.64, 9.07], [1.73, 8.64, 11.54], [3.46, 6.91, 11.54], [3.46, 10.37, 13.98], [1.73, 8.64, 13.98], [1.73, 8.64, 16.43], [-0.0, 10.37, 16.43], [-0.0, 6.91, 18.87], [1.73, 8.64, 18.87], [1.73, 8.64, 21.31], [3.46, 6.91, 21.31], [-0.0, 6.91, 23.76], [1.73, 8.64, 23.76], [1.72, 8.65, 26.22], [3.45, 10.37, 26.21], [3.41, 6.91, 28.61], [1.75, 8.67, 28.51], [1.73, 12.09, 6.71], [3.45, 13.82, 6.74], [0.0, 10.37, 9.09], [1.72, 12.09, 9.07], [1.73, 12.09, 11.54], [3.46, 10.37, 11.54], [3.46, 13.82, 13.98], [1.73, 12.09, 13.98], [1.73, 12.09, 16.43], [-0.0, 13.82, 16.43], [-0.0, 10.37, 18.87], [1.73, 12.09, 18.87], [1.73, 12.09, 21.31], [3.46, 10.37, 21.31], [-0.0, 10.37, 23.76], [1.73, 12.09, 23.76], [1.73, 12.09, 26.25], [0.0, 13.82, 26.22], [3.45, 10.36, 28.7], [1.73, 12.1, 28.56], [1.73, 15.55, 6.71], [3.45, 17.27, 6.74], [0.0, 13.82, 9.09], [1.72, 15.55, 9.07], [1.73, 15.55, 11.54], [3.46, 13.82, 11.54], [3.46, 17.28, 13.98], [1.73, 15.55, 13.98], [1.73, 15.55, 16.43], [-0.0, 17.28, 16.43], [-0.0, 13.82, 18.87], [1.73, 15.55, 18.87], [1.73, 15.55, 21.31], [3.46, 13.82, 21.31], [-0.0, 13.82, 23.76], [1.73, 15.55, 23.76], [1.74, 15.54, 26.22], [0.0, 17.28, 26.2], [0.0, 13.82, 28.68], [1.73, 15.54, 28.51], [1.73, 19.0, 6.71], [3.45, 20.73, 6.74], [0.0, 17.28, 9.09], [1.72, 19.0, 9.07], [1.73, 19.0, 11.54], [3.46, 17.28, 11.54], [3.46, -0.0, 13.98], [1.73, 19.0, 13.98], [1.73, 19.0, 16.43], [-0.0, 0.0, 16.43], [-0.0, 17.28, 18.87], [1.73, 19.0, 18.87], [1.73, 19.0, 21.31], [3.46, 17.28, 21.31], [-0.0, 17.28, 23.76], [1.73, 19.0, 23.76], [1.74, 19.02, 26.22], [3.46, 0.01, 26.22], [0.05, 17.28, 28.6], [1.71, 19.03, 28.51], [2.62, 13.62, 43.69], [0.89, 10.32, 42.92], [0.9, 17.25, 42.82], [0.89, 14.6, 41.74], [2.61, 12.02, 41.37], [0.89, 19.42, 41.0], [2.62, 16.84, 40.66], [2.62, 14.2, 39.58], [0.89, 10.76, 39.46], [0.89, 17.8, 38.72], [0.89, 13.25, 36.29], [0.88, 20.32, 35.6], [2.6, 16.85, 35.56], [2.61, 14.19, 34.33], [0.9, 11.63, 34.01], [2.61, 19.03, 33.74], [0.87, 16.36, 33.46], [0.88, 13.79, 32.15], [2.65, 10.31, 32.11], [2.58, 17.35, 31.55], [0.89, 3.25, 43.69], [2.62, 20.68, 42.92], [2.62, 6.88, 42.82], [2.62, 4.23, 41.74], [0.89, 1.66, 41.37], [2.62, 9.06, 41.0], [0.89, 6.47, 40.66], [0.89, 3.84, 39.58], [2.61, 0.4, 39.46], [2.62, 7.43, 38.72], [2.62, 2.88, 36.29], [2.63, 9.95, 35.6], [0.91, 6.48, 35.56], [0.89, 3.82, 34.33], [2.6, 1.26, 34.01], [0.91, 8.67, 33.73], [2.63, 6.0, 33.45], [2.63, 3.43, 32.15], [0.86, 20.68, 32.12], [0.93, 6.99, 31.55]], "relaxed_positions_A": [[1.73, 1.73, 6.71], [3.45, 3.45, 6.74], [0.0, 0.0, 9.09], [1.72, 1.73, 9.07], [1.73, 1.73, 11.54], [3.46, 0.0, 11.54], [3.46, 3.46, 13.98], [1.73, 1.73, 13.98], [1.73, 1.73, 16.43], [0.0, 3.46, 16.43], [0.0, 0.0, 18.87], [1.73, 1.73, 18.87], [1.73, 1.73, 21.31], [3.46, 0.0, 21.31], [0.0, 0.0, 23.76], [1.73, 1.73, 23.76], [1.73, 1.72, 26.22], [3.45, 3.45, 26.22], [0.02, 20.73, 28.65], [1.73, 1.73, 28.54], [1.73, 5.18, 6.71], [3.45, 6.91, 6.74], [0.0, 3.46, 9.09], [1.72, 5.18, 9.07], [1.73, 5.18, 11.54], [3.46, 3.46, 11.54], [3.46, 6.91, 13.98], [1.73, 5.18, 13.98], [1.73, 5.18, 16.43], [3.46, 6.91, 16.43], [0.0, 3.46, 18.87], [1.73, 5.18, 18.87], [1.73, 5.18, 21.31], [3.46, 3.46, 21.31], [0.0, 3.46, 23.76], [1.73, 5.18, 23.76], [1.72, 5.18, 26.2], [3.45, 6.91, 26.2], [3.44, 3.46, 28.63], [1.73, 5.17, 28.51], [1.73, 8.64, 6.71], [3.45, 10.36, 6.74], [0.0, 6.91, 9.09], [1.72, 8.64, 9.07], [1.73, 8.64, 11.54], [3.46, 6.91, 11.54], [3.46, 10.37, 13.98], [1.73, 8.64, 13.98], [1.73, 8.64, 16.43], [0.0, 10.37, 16.43], [0.0, 6.91, 18.87], [1.73, 8.64, 18.87], [1.73, 8.64, 21.31], [3.46, 6.91, 21.31], [0.0, 6.91, 23.76], [1.73, 8.64, 23.76], [1.72, 8.65, 26.2], [3.45, 10.37, 26.22], [3.43, 6.91, 28.58], [1.74, 8.65, 28.51], [1.73, 12.09, 6.71], [3.45, 13.82, 6.74], [0.0, 10.37, 9.09], [1.72, 12.09, 9.07], [1.73, 12.09, 11.54], [3.46, 10.37, 11.54], [3.46, 13.82, 13.98], [1.73, 12.09, 13.98], [1.73, 12.09, 16.43], [0.0, 13.82, 16.43], [0.0, 10.37, 18.87], [1.73, 12.09, 18.87], [1.73, 12.09, 21.31], [3.46, 10.37, 21.31], [0.0, 10.37, 23.76], [1.73, 12.09, 23.76], [1.73, 12.09, 26.22], [0.0, 13.82, 26.22], [3.43, 10.37, 28.65], [1.73, 12.1, 28.54], [1.73, 15.55, 6.71], [3.45, 17.27, 6.74], [0.0, 13.82, 9.09], [1.72, 15.55, 9.07], [1.73, 15.55, 11.54], [3.46, 13.82, 11.54], [3.46, 17.28, 13.98], [1.73, 15.55, 13.98], [1.73, 15.55, 16.43], [0.0, 17.28, 16.43], [0.0, 13.82, 18.87], [1.73, 15.55, 18.87], [1.73, 15.55, 21.31], [3.46, 13.82, 21.31], [0.0, 13.82, 23.76], [1.73, 15.55, 23.76], [1.74, 15.54, 26.2], [0.0, 17.28, 26.2], [0.01, 13.82, 28.63], [1.73, 15.54, 28.51], [1.73, 19.0, 6.71], [3.45, 20.73, 6.74], [0.0, 17.28, 9.09], [1.72, 19.0, 9.07], [1.73, 19.0, 11.54], [3.46, 17.28, 11.54], [3.46, 0.0, 13.98], [1.73, 19.0, 13.98], [1.73, 19.0, 16.43], [0.0, 0.0, 16.43], [0.0, 17.28, 18.87], [1.73, 19.0, 18.87], [1.73, 19.0, 21.31], [3.46, 17.28, 21.31], [0.0, 17.28, 23.76], [1.73, 19.0, 23.76], [1.74, 19.01, 26.2], [3.46, 0.0, 26.22], [0.02, 17.27, 28.58], [1.72, 19.01, 28.51], [2.61, 13.63, 43.79], [0.88, 10.33, 43.01], [0.89, 17.26, 42.91], [0.89, 14.61, 41.83], [2.61, 12.04, 41.47], [0.88, 19.44, 41.09], [2.62, 16.85, 40.76], [2.62, 14.22, 39.68], [0.88, 10.77, 39.55], [0.89, 17.81, 38.82], [0.89, 13.26, 36.39], [0.88, 20.35, 35.68], [2.61, 16.87, 35.65], [2.61, 14.19, 34.41], [0.9, 11.67, 34.1], [2.6, 19.0, 33.83], [0.88, 16.42, 33.54], [0.88, 13.77, 32.26], [2.64, 10.32, 32.23], [2.59, 17.38, 31.61], [0.89, 3.27, 43.79], [2.61, 20.7, 43.01], [2.62, 6.89, 42.91], [2.61, 4.24, 41.83], [0.88, 1.67, 41.47], [2.61, 9.07, 41.09], [0.89, 6.48, 40.76], [0.89, 3.85, 39.68], [2.61, 0.41, 39.55], [2.62, 7.44, 38.82], [2.61, 2.9, 36.39], [2.63, 9.98, 35.68], [0.9, 6.5, 35.65], [0.89, 3.83, 34.41], [2.6, 1.3, 34.1], [0.9, 8.63, 33.83], [2.62, 6.05, 33.53], [2.62, 3.41, 32.26], [0.86, 20.68, 32.23], [0.91, 7.02, 31.61]], "largest_force_eV_per_A": 0.06}, "notes_on_the_results": {"warnings": ["The Fermi level has reached r²SCAN's own valence band, whose carriers hold it back, so the barriers are less sure. The edges are read just behind the relaxed atoms."]}, "run_times": ["structure search with the learned potential PET-MAD and D3 (160 atoms): 152 s on 16 vCPUs (AMD EPYC).", "r²SCAN+rVV10 potentials and edges of a bulk crystal in our DFT code (2 atoms): 4 s on 16 vCPUs (AMD EPYC).", "HSE06 band edges of a bulk crystal in our DFT code (2 atoms): 5 s on 16 vCPUs (AMD EPYC).", "r²SCAN+rVV10 relaxation of a slab in our DFT code, 3 runs (40 to 160 atoms): 102 to 1,375 s each on 16 vCPUs (AMD EPYC, Intel Xeon).", "r²SCAN+rVV10 single point of a slab in our DFT code (160 atoms): 490 s on 60 vCPUs (Intel Xeon).", "r²SCAN+rVV10 single point of a slab in our DFT code, 2 runs (40 to 120 atoms): 93 to 259 s each on 16 vCPUs (Intel Xeon)."]}